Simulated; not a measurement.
{"reaction": "NbCl5 + CH3CH(CH3)OH → Nb(CH3CH(CH3)O)Cl4 + HCl", "what": "Protolysis in the gas: the CH3CH(CH3)O of CH3CH(CH3)OH takes the place of Cl on Nb, and that leaves with its H.", "abbreviations": {"CH3CH(CH3)O": "isopropoxide"}, "about": "One reaction of two uncharged molecules in the gas. The first is a precursor for atomic layer or chemical vapour deposition, a fragment of one or the product of its earlier exchanges, and the other a co-reactant, etchant, by-product or radical that it may meet. Such reactions run where doses overlap, and are only analogues of those on a surface. The reaction was listed by rule, so the same pair may react faster in another way, and its molecules may never have been made. Each is taken as a monomer, though some, such as BH3 and many of Al's, dimerise. Formulas show which atoms are joined, and no multiple bonds.", "method": {"program": "PySCF 2.15.1, in Gaussian basis sets with density fitting. Elements beyond Kr have scalar-relativistic core potentials, and lighter ones no relativity.", "search": "The learned potential OrbMol-v2 searched each molecule's shapes, conformers and spins. It sought the path from random guesses with the bonds half made, and by drawing the free molecules together, and followed each saddle down on both sides. Isomers of one complex are taken to interconvert freely.", "structures": "The lowest few forms of each molecule and the lowest path's saddles were relaxed in ωB97X-D3(BJ), in def2-TZVP with def2-SVP on C and H. So were that path's intermediates, and the reactants' complex and the deepest one where the potential binds them by over 34 kJ/mol, in one whole spin. That functional also gave the harmonic vibrations (by finite differences), the dipoles, the Mayer bond orders and the Hirshfeld charges, whose free atoms are spherical, spin-restricted Hartree–Fock ones.", "energies": "Single points on those structures in def2-TZVPD, with no counterpoise correction. ωB97M-V is the main method, and each molecule has the spin that is lowest in it. Open shells are unrestricted, and so is a singlet saddle, pair's complex or molecule with a partly filled d shell, where ωB97X-D3(BJ) finds that lower. Those states were tested for stability only in that functional, from which the others start. The d⁰ molecules of Cr, Ru and Os were tested too, unless a doubt says otherwise, but are taken as open shells only where all four functionals prefer that by 8 kJ/mol or more, since exact exchange favours it. Other singlet molecules are restricted and untested. r²SCAN has no exact exchange, and usually puts barriers too low. Spin–orbit coupling is left out, but for the levels of free O, OH and halogen atoms, which are from separate first-order PBE0 runs in our DFT code.", "CCSD(T)": "On restricted Hartree–Fock orbitals with a frozen core, in def2-TZVPP, plus MP2's change on going to def2-QZVPP. It isn't extrapolated to a complete basis. Transition metals' outer s and p shells, and the d shells of Ga to Br and In to I, are correlated in these valence bases with no counterpoise correction, which overbinds their saddles and complexes (by up to 26 kJ/mol, or 39%, in a few tests in MP2).", "thermal_terms": "Ideal gases at 1 bar, of rigid rotors with unscaled harmonic vibrations, each in one conformer. The entropy of modes under about 100 cm⁻¹ is damped by Grimme's formula. All the methods share these terms.", "rates": "Transition-state theory from the free reactants over each saddle, with Eckart's tunnelling. That is in series with their meeting, as hard spheres 5 Å across, and with the products' parting, by detailed balance with such a meeting (or for a single product, with its falling apart at kT/h). They're forward rates, in the limit of high pressure, with any complex in a steady state. An error of 10 kJ/mol changes one eightfold at 300 °C. The shared entropies' error can be tenfold too, and isn't in the spread."}, "known_errors": ["Against measurements on small molecules, ωB97M-V missed three of our five marks. Its reaction enthalpies are off by 7 kJ/mol on average (8%) in 27 cases with no transition metal, which passed, and by 20 (24%) in 14 with one, which missed. Its 16 rates of abstraction are off threefold on average, which passed. Its 12 other rates are off twentyfold, and their changes between like cases by 106%, which missed. The worst are its only two of transition metals: Ti(NMe2)4 with NH3 is ten million times too slow, for no known reason, and Fe(CO)4 with H2, which changes spin, 20,000 times too fast. Its 20 activation energies are off by 7 kJ/mol (42%), which missed. In that order CCSD(T), which lacks that Ti case, is off by 6%, 16%, elevenfold, eightfold and 21%. Four more cases have no calculated rate. Nearly all the rates are of silanes and germanes, and none is of Mo, W, Ru, Rh or Ir, nor of an exchange between centres, a silylation, an addition to an oxo or a transfer of O.", "In 47 random cases with a rate, most of them small, a separate search from other random starts gave one over ten times higher in 1 (2%), by 300,000 times, and over ten times lower in 2.", "DFT refines only the potential's lowest saddle for a stage, unless that fails. "], "molecules": {"NbCl5": {"spin": "singlet", "reacting_bonds": ["Nb–Cl 2.30 Å, order 1.13"], "charges_e": ["Nb +0.74"], "dipole_D": 0.02, "symmetry_number": 6}, "CH3CH(CH3)OH": {"spin": "singlet", "reacting_bonds": ["H–O 0.96 Å, order 0.98"], "dipole_D": 1.7, "symmetry_number": 1}, "Nb(CH3CH(CH3)O)Cl4": {"spin": "singlet", "reacting_bonds": ["Nb–O 1.80 Å, order 1.22"], "charges_e": ["Nb +0.80"], "dipole_D": 4.62, "symmetry_number": 1}, "HCl": {"spin": "singlet", "reacting_bonds": ["H–Cl 1.28 Å, order 0.99"], "dipole_D": 1.26, "symmetry_number": 1}}, "reaction_enthalpy_at_298_K_kJ_mol": {"ωB97M-V": -48.9, "PW6B95-D3(BJ)": -39.6, "PBE0-D3(BJ)": -38.7, "r²SCAN-D4": -40.5, "CCSD(T)": -49.1, "range": "10.4 kJ/mol, 24% of their mean size", "signs": "agree"}, "of_which_zero_point_kJ_mol": -11.1, "reaction_entropy_at_298_K_J_mol_K": -14.2, "ωB97M-V_reaction_free_energy_at_1_bar_kJ_mol": {"100 °C": -42.8, "200 °C": -40.4, "300 °C": -37.9, "400 °C": -35.4}, "paths": [{"whole_spin": "singlet", "tries": 176, "path": "The lowest found. A lower one may exist.", "stages": [{"saddle_between": "the reactants' complex and the products' complex, by descents on the potential, whose saddle is like this one", "imaginary_mode_cm-1": "787i", "enthalpy_over_the_free_reactants_at_298_K_kJ_mol": {"ωB97M-V": -14.8, "PW6B95-D3(BJ)": -10.0, "PBE0-D3(BJ)": -15.1, "r²SCAN-D4": -23.1, "range": "13.1 kJ/mol, 83% of their mean size", "signs": "agree"}, "of_which_zero_point_kJ_mol": -9.6, "entropy_at_298_K_J_mol_K": -177.6, "parting": ["Nb–Cl 2.73 Å, order 0.52", "H–O 1.35 Å, order 0.26"], "forming": ["Nb–O 1.98 Å, order 0.74", "H–Cl 1.45 Å, order 0.64"], "charge_on_the_first_reactants_atoms_e": -0.05, "structure_Å": "Nb 0.00 0.00 0.00; Cl -0.48 2.25 -0.12; Cl -2.38 -0.29 -1.29; Cl 2.09 0.29 0.76; Cl 0.20 -2.31 -0.16; Cl -1.23 -0.23 1.90; C 0.44 -0.29 -4.33; H 0.78 0.75 -4.47; H 0.89 -0.91 -5.12; H -0.65 -0.32 -4.45; C 0.86 -0.80 -2.96; H 0.50 -1.83 -2.82; C 2.36 -0.75 -2.73; H 2.62 -1.18 -1.75; H 2.71 0.30 -2.77; H 2.88 -1.32 -3.51; O 0.19 0.01 -1.97; H -1.16 -0.09 -2.03"}], "lowest_complexes_found": [{"what": "the reactants' complex", "enthalpy_over_the_free_reactants_at_298_K_kJ_mol": {"ωB97M-V": -90.4, "PW6B95-D3(BJ)": -84.9, "PBE0-D3(BJ)": -82.3, "r²SCAN-D4": -83.8, "range": "8.1 kJ/mol, 9% of their mean size", "signs": "agree"}, "entropy_at_298_K_J_mol_K": -163.6, "parting": ["Nb–Cl 2.33 Å, order 1.06", "H–O 0.97 Å, order 0.93"], "forming": ["Nb–O 2.26 Å, order 0.30", "H–Cl 2.63 Å, order 0.00"], "charge_on_the_first_reactants_atoms_e": -0.21}]}], "rates": {"°C": [100, 200, 300, 400], "log10_rate_constant_cm3_per_molecule_and_s": {"ωB97M-V": [-13.7, -14.0, -14.2, -14.3], "PW6B95-D3(BJ)": [-14.4, -14.5, -14.6, -14.7], "PBE0-D3(BJ)": [-13.7, -14.0, -14.2, -14.3], "r²SCAN-D4": [-12.5, -13.1, -13.4, -13.6], "range": [1.9, 1.4, 1.2, 1.1]}, "ωB97M-V_log10_chance_per_collision": [-4.2, -4.6, -4.8, -4.9], "ωB97M-V_limited_at_300_°C_by": "a saddle", "ωB97M-V_tunnelling_factor_at_the_highest_saddle": [1.0, 1.0, 1.0, 1.0]}, "doubts": ["Some of these results are doubtful; see the notes after them."], "notes_on_the_results": {"doubts": ["Its highest saddle lies below the free reactants in electronic energy, where transition-state theory overstates the rate. No barrier was sought on the way into the complex before it."]}, "run_times": ["search over shapes, conformers and spins, with the learned potential OrbMol-v2, 4 runs (2 to 16 atoms): 10 to 126 s each on 4 vCPUs (AMD EPYC).", "ωB97X-D3(BJ) relaxations and vibrations, and single points in four functionals, in PySCF (6 atoms): 462 s on 8 vCPUs (AMD EPYC).", "ωB97X-D3(BJ) relaxations and vibrations, and single points in four functionals, in PySCF, 2 runs (2 to 12 atoms): 8 to 201 s each on 4 vCPUs (AMD EPYC).", "ωB97X-D3(BJ) relaxations and vibrations, and single points in four functionals, in PySCF (16 atoms): 1,659 s on 16 vCPUs (AMD EPYC).", "search for a reaction's path, with the learned potential OrbMol-v2, 2 runs (18 atoms): 414 to 506 s each on 16 vCPUs (AMD EPYC).", "ωB97X-D3(BJ) saddle search and vibrations, and single points in four functionals, in PySCF (18 atoms): 1,598 s on 16 vCPUs (Intel Xeon).", "ωB97X-D3(BJ) relaxation of a complex, its vibrations, and single points in four functionals, in PySCF (18 atoms): 1,541 s on 16 vCPUs (AMD EPYC).", "CCSD(T) in a triple-zeta basis, and MP2 in that and a quadruple-zeta one, in PySCF (6 atoms): 583 s on 16 vCPUs (AMD EPYC).", "CCSD(T) in a triple-zeta basis, and MP2 in that and a quadruple-zeta one, in PySCF (12 atoms): 253 s on 8 vCPUs (Intel Xeon).", "CCSD(T) in a triple-zeta basis, and MP2 in that and a quadruple-zeta one, in PySCF (16 atoms): 5,978 s on 32 vCPUs (AMD EPYC).", "CCSD(T) in a triple-zeta basis, and MP2 in that and a quadruple-zeta one, in PySCF (2 atoms): 4 s on 4 vCPUs (AMD EPYC)."]}